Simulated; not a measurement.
{"formula": "SrP7", "space_group": "P2_1/c", "property": "dielectric response", "method": {"name": "r²SCAN perturbation theory, at 0 K", "program": "dft", "known_error": "In our tests against measurements, in r²SCAN, electronic permittivities of main-group and closed-shell compounds were typically 4% too high (65 crystals), and static ones under 20 were 4% off (85, mostly measured at room temperature)."}, "notes": ["In our tests on crystals that have gaps under 1.5 eV and no Pb or Bi, the electronic permittivity was up to 40% off.", "The indices and the reflectance, at normal incidence, hold well below the gap and above the vibrations, and the polarisability is by Clausius and Mossotti's relation. A single permittivity is a mean over directions, and the single index and the reflectance follow from the mean electronic permittivity. The principal indices are listed lowest first, and the birefringence is their spread.", "Tensors have x along a and y in the plane of a and b, and a Born tensor is that of the atom at its site's listed position, with a row for each direction of the field. An element's sites are numbered in the structure's order.", "The listed frequencies are harmonic, at Γ and transverse, with each degenerate set given once. Stability away from Γ wasn't calculated.", "The remaining notes are on the crystal's structure and ground state.", "The gap in r²SCAN is typically 20 to 30% too narrow, by our tests."], "caution": "Some of these results are doubtful; see the notes after them.", "values": {"static_permittivity": 11.1, "electronic_permittivity": 9.25, "ionic_permittivity": 1.82, "refractive_index": 3.04, "principal_refractive_indices": [2.649, 3.209, 3.229], "birefringence": 0.579, "reflectance_below_the_gap": 0.255, "electronic_polarisability_Å3_per_formula_unit": 30.9, "static_permittivity_tensor": [[10.4, 0, 1.7], [0, 11.9, 0], [1.7, 0, 10.9]], "electronic_permittivity_tensor": [[8.57, 0, 1.7], [0, 10.3, 0], [1.7, 0, 8.88]], "born_charges_e": [{"site": "Sr", "mean": 2.5, "tensor": [[2.71, -0.05, -0.19], [0.06, 2.19, -0.07], [-0.17, 0.21, 2.59]]}, {"site": "P1", "mean": -0.02, "tensor": [[0.24, -0.22, -0.03], [0.07, 0, 0.43], [-0.04, 0.16, -0.3]]}, {"site": "P2", "mean": -1.23, "tensor": [[-1.39, -0.22, -0.2], [-0.27, -1.3, -0.13], [-0.36, -0.19, -0.99]]}, {"site": "P3", "mean": -0.08, "tensor": [[0.09, 0.2, 0.19], [0.25, -0.12, -0.42], [0.26, -0.28, -0.21]]}, {"site": "P4", "mean": 0.05, "tensor": [[-0.36, 0.43, 0.37], [0.22, 0.65, -0.1], [0.02, 0.15, -0.14]]}, {"site": "P5", "mean": -1.08, "tensor": [[-0.64, 0.24, -0.27], [0.58, -1.46, -0.22], [0.28, 0.1, -1.15]]}, {"site": "P6", "mean": 0.01, "tensor": [[-0.67, -0.59, -0.24], [-0.87, 0.35, 0.1], [-0.41, -0.13, 0.34]]}, {"site": "P7", "mean": -0.15, "tensor": [[0.02, -0.12, 0.37], [-0.05, -0.31, -0.29], [0.41, -0.07, -0.15]]}], "infrared_active_frequencies_cm-1": [76, 81, 82, 88, 91, 97, 114, 120, 122, 129, 135, 143, 151, 170, 173, 181, 192, 197, 201, 208, 216, 224, 242, 249, 261, 278, 286, 353, 369, 378, 380, 414, 414, 429, 430, 435, 437, 445, 445, 448, 453, 456, 458, 475, 478], "permittivity_that_each_adds": [0.02, 0.01, 0.01, 0.01, 0.1, 0.14, 0.33, 0.01, 0.01, 0.0, 0.4, 0.1, 0.05, 0.02, 0.0, 0.09, 0.0, 0.11, 0.0, 0.07, 0.0, 0.02, 0.01, 0.06, 0.07, 0.04, 0.04, 0.0, 0.01, 0.0, 0.01, 0.0, 0.0, 0.0, 0.01, 0.01, 0.01, 0.01, 0.01, 0.0, 0.0, 0.01, 0.0, 0.01, 0.0], "other_optical_frequencies_cm-1": [68, 72, 79, 81, 89, 90, 93, 107, 111, 117, 119, 126, 158, 164, 165, 169, 191, 196, 197, 210, 224, 229, 233, 255, 261, 264, 284, 288, 352, 360, 361, 376, 402, 407, 423, 426, 432, 436, 436, 438, 446, 449, 453, 458, 459, 462, 476, 478], "highest_polar_longitudinal_frequency_cm-1": 478}, "structure": {"cell": {"a": 10.847, "b": 5.758, "c": 13.675, "beta": 124.22}, "sites": [["Sr", "4e", 0.2475, 0.1066, 0.2868], ["P", "4e", 0.0003, 0.537, 0.9199], ["P", "4e", 0.0432, 0.2033, 0.8699], ["P", "4e", 0.2125, 0.0526, 0.0433], ["P", "4e", 0.2157, 0.7053, 0.975], ["P", "4e", 0.3708, 0.5936, 0.277], ["P", "4e", 0.4119, 0.5638, 0.1378], ["P", "4e", 0.4167, 0.2163, 0.0708]], "relaxed_in": "r²SCAN", "starting_structure": "a guess, made by putting other elements into another crystal's structure, and relaxing or resizing it with learned potentials"}, "ground_state": {"method": "r²SCAN", "program": "dft", "energy_above_hull_meV_per_atom": 0, "magnetic_order": "none"}, "notes_on_the_results": {"notes": ["The k-mesh may be coarse for the vibrations. It wasn't refined further, since a small error in their forces would change the static permittivity by under 4%.", "Of the 1.82 that the ions add to the mean permittivity, 0.40 comes from the vibration at 135 cm⁻¹ (kinetic energy 53% Sr and 47% P) and 0.33 from that at 114 cm⁻¹ (53% Sr and 47% P). The lowest vibration that adds 0.1 or more is at 91 cm⁻¹ (85% P and 15% Sr), and adds 0.10. The polar vibrations' mean frequency, weighted by what each adds and taken over inverse squares, is 136 cm⁻¹. That leaves out those under 91 cm⁻¹, which together add only 0.05.", "The lowest optical vibration's kinetic energy is 71% P and 29% Sr, and the highest one's 100% P.", "The structure's symmetry forbids piezoelectricity."]}, "run_times": {"this_property": ["r²SCAN DFPT Γ-point phonons, permittivity and Born charges with their ground state (32 atoms, 24 k-points, further k-points of its own for the field's response): 4.0 min on 16 vCPUs (Intel Xeon)."]}}